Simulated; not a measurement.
{"property": "local vibrational modes of a defect", "host": "4H-SiC", "formula": "SiC", "defect": "Ti on a site of Si paired with an interstitial N", "symbol": "Ti_Si–N_i", "charge": "-1", "space_group_of_the_host": "P6_3mc", "series": ["Local modes of an interstitial N paired with another defect, in 4H-SiC", "Local modes of Ti_Si–N_i in 4H-SiC, by charge", "Local modes of Ti_Si–N_i(-1) across hosts"], "method": "Every value is calculated by DFT, and not measured, in the plane-wave PAW program VASP 6.6.1, and is in the meta-GGA r²SCAN unless it's under another method's name. The cell has 96 sites, on the lattice of r²SCAN in our DFT code, with one mean-value k-point, a cutoff of 500 eV and the PAW files C_GW_new, N_GW_new, Si and Ti_sv_GW. Its charge has a uniform background, and its forces no correction for that. Each run began with a rough one in PBEsol, from neutral atoms, whose mismatch in charge can set off a BRMIX warning there. The form and spin that it starts from were the lowest at this charge in HSE06, in a search of many sites, shapes and spins in our DFT code, on an earlier build, in which this charge is stable for some Fermi levels. That leaves out states whose carrier spreads into the host's bands. Such a search misses a lower form in about 4% of cases. r²SCAN relaxed that start, and moved the light atom (N#1) by ±0.02 Å along three axes. The other force constants began as the perfect supercell's in r²SCAN, with guessed springs for new bonds. Those that a local mode needs were then calculated, by further moves along it, until at least 95% of it lay along calculated moves. That analysis is by our own code. To compare methods, the screened hybrid HSE06 and the GGAs PBEsol and RPBE were each set to relax the defect in that cell, and to move it there along the highest of those modes, up to three (only the highest of a degenerate set), allowing for a small change in their shape. All keep that one lattice. Each method's own would change its values. There is no dispersion term, spin–orbit coupling, temperature or zero-point expansion of the lattice.", "lab_check": "For modes of heavier atoms, r²SCAN passed a check against 45 measured lines in semiconductors, with none in an oxide. It found no mode for one. Its harmonic values of the rest were 2.0% off on average and 9% at worst, and its changes between defects in one host were 8% off, with the right sign in 269 of the 270 that were over 3%. HSE06 was about 2% off, and PBEsol and RPBE 3 to 4% too low. Over both H and heavier atoms, 45 isotope shifts were 4.6% off. Most of the measured lines were read in abstracts, reviews and tables, and no mode in a gap of the host's bands was among them.", "known_error": "In 95 defects in oxides, nitrides and other crystals with wide gaps, a cell of about twice this size changed local modes by 0.5% on average and 2.6% at most, but for one that relaxed otherwise. A 2×2×2 k-mesh changed those of about 120 defects by 0.2% on average and 3% at most. Harder PAW files at 950 eV changed 115 defects' modes by 0.5% on average and 7% at most. Moving every atom changed three defects' by at most 0.2%. A mode near a band's edge can count as local in one cell and not in another, and one can be missed if it's weakly localised, above all in a gap, or if it lies mostly on a displaced neighbour. Under 1,000 cm⁻¹ HSE06's values, which come from its forces, are now and then rough. ", "definitions": "A local mode here lies outside the perfect crystal's phonon bands (over 1% above their top, or in a gap and 2.5% clear of them), and has at least 30% of its kinetic energy on the light atoms and their neighbours. The defect's other atoms may have modes of their own, which are given apart, and only where they were calculated and lie over 2% above the bands. The point group is that of the atoms within about 3 Å of the defect, to 0.05 Å. Modes that it makes degenerate are given as one, at their mean, since the cell's shape and its k-points can split them, and can lower the point group too. Wavenumbers are harmonic unless they're called anharmonic, and are for each element's commonest isotope. Whether a mode shows in infrared absorption or Raman scattering isn't calculated. A light atom's force constants and own wavenumbers are with every other atom held, along its three principal axes, and aren't lines of a spectrum. Its quartiles are those of the wavenumbers among which its kinetic energy along that axis is shared once all atoms move. Inside the host's bands these are rough, since they rest mostly on the perfect crystal's force constants, and are no sharp lines. A small v is a vacancy.", "structure_in_r²SCAN": {"shape": "One Ti lies on a 4-fold site of Si, with 1 N at 1.82 Å and 4 C at 2.02 to 2.09 Å. One N lies 0.86 Å from a 4-fold site of C, with 1 C at 1.38 Å, 1 Si at 1.62 Å and 1 Ti at 1.82 Å. Those two atoms are 1.82 Å apart. Of the host's other atoms, these have drawn apart: Si–C from 1.90 to 2.75 Å.", "point_group": "Cs", "atoms_Å": {"N#1": "0.000 0.000 0.000", "C#2": "-0.633 -0.383 1.163", "Si#3": "-0.364 -0.227 -1.566", "Ti#4": "1.151 0.646 1.257", "Si#5": "-0.481 -2.141 1.444", "Si#6": "-2.083 0.623 1.451", "C#7": "1.099 0.610 3.347"}, "largest_force_left_eV/Å": 0.005}, "electrons_in_r²SCAN": {"net_spin_μB": 0, "least_gap_within_one_spin_at_the_k_point_eV": 2.28, "energies_of_other_net_spins_above_it_unrelaxed_eV": {"2 μB": 2.33}}, "top_of_the_host's_phonon_bands_in_r²SCAN": "956 cm⁻¹, from the force constants of a perfect cell of 160 sites. Those lack the long-range field of the longest longitudinal optical waves, which may lie higher, or in a gap. Without that field a gap among the optical bands can also close, and a mode in it then isn't listed.", "local_modes": [{"r²SCAN_wavenumber_cm⁻¹": 1425, "degeneracy": 1, "lies": "49% above the host's phonon bands", "motion": "N#1 moves to and fro between C#2 and Si#3, lengthening one distance as it shortens the other: an asymmetric stretch.", "shares_of_its_kinetic_energy": {"N#1": 0.63, "C#2": 0.32, "Si#3": 0.04}, "moves_for_a_longest_of_1": {"N#1": "0.12 0.07 -0.99", "C#2": "-0.42 -0.25 0.60", "Si#3": "0.06 0.03 0.16"}, "changes_of_bonds_with_those_moves": {"N#1–C#2": 1.68, "N#1–Si#3": -1.09, "N#1–Ti#4": 0.63}, "direction_of_N#1's_move": "8° from the c axis", "isotopes_in_r²SCAN": [{"change": "¹⁵N in place of ¹⁴N at N#1", "wavenumber_cm⁻¹": 1395, "shift_cm⁻¹": -29.6}, {"change": "¹³C in place of ¹²C at C#2", "wavenumber_cm⁻¹": 1408, "shift_cm⁻¹": -17.2}], "by_method_cm⁻¹": {"r²SCAN": 1425, "HSE06": 1450, "PBEsol": 1406, "RPBE": 1397}, "methods'_range_as_%_of_their_mean": 3.7}, {"r²SCAN_wavenumber_cm⁻¹": 1028, "degeneracy": 1, "lies": "8% above the host's phonon bands", "motion": "N#1 moves to and fro between Si#3 and Ti#4, lengthening one distance as it shortens the other: an asymmetric stretch.", "shares_of_its_kinetic_energy": {"N#1": 0.44, "C#2": 0.32, "Si#3": 0.13}, "moves_for_a_longest_of_1": {"N#1": "0.70 0.42 0.58", "C#2": "-0.52 -0.34 0.68", "Si#3": "-0.08 -0.05 -0.38", "Ti#4": "-0.04 -0.02 -0.09", "Si#5": "0.01 0.06 0.01", "C#7": "-0.05 -0.04 -0.05"}, "changes_of_bonds_with_those_moves": {"N#1–C#2": 0.85, "N#1–Si#3": 1.16, "N#1–Ti#4": -1.09}, "direction_of_N#1's_move": "54° from the c axis", "isotopes_in_r²SCAN": [{"change": "¹⁵N in place of ¹⁴N at N#1", "wavenumber_cm⁻¹": 1013, "shift_cm⁻¹": -15.0}, {"change": "¹³C in place of ¹²C at C#2", "wavenumber_cm⁻¹": 1015, "shift_cm⁻¹": -13.0}], "by_method_cm⁻¹": {"r²SCAN": 1028, "HSE06": 1035, "PBEsol": 1008, "RPBE": 1004}, "methods'_range_as_%_of_their_mean": 3.1}, {"r²SCAN_wavenumber_cm⁻¹": 1015, "degeneracy": 1, "lies": "6% above the host's phonon bands", "motion": "It's mostly a motion of other atoms, with under a tenth of its kinetic energy on N#1.", "shares_of_its_kinetic_energy": {"C#2": 0.76, "Si#6": 0.1, "Si#5": 0.09}, "moves_for_a_longest_of_1": {"C#2": "-0.52 0.86 0.02", "Si#5": "0.05 -0.22 0.02", "Si#6": "0.18 -0.15 -0.02"}, "isotopes_in_r²SCAN": [{"change": "¹³C in place of ¹²C at C#2", "wavenumber_cm⁻¹": 986, "shift_cm⁻¹": -29.5}], "by_method_cm⁻¹": {"r²SCAN": 1015, "HSE06": 1018, "PBEsol": 988, "RPBE": 999}, "methods'_range_as_%_of_their_mean": 3.0}, {"r²SCAN_wavenumber_cm⁻¹": 705, "degeneracy": 1, "lies": "in the gap between the host's phonon bands, from 627 to 740 cm⁻¹", "shares_of_its_kinetic_energy": {"C#2": 0.24, "C#7": 0.14, "N#1": 0.13, "Ti#4": 0.09, "Si#5": 0.05, "Si#6": 0.05}, "moves_for_a_longest_of_1": {"N#1": "-0.57 -0.32 0.21", "C#2": "-0.83 -0.48 -0.28", "Si#3": "0.04 0.02 -0.09", "Ti#4": "0.26 0.16 0.02", "Si#5": "0.06 0.30 -0.06", "Si#6": "0.28 -0.10 -0.06", "C#7": "0.11 0.06 0.77"}, "changes_of_bonds_with_those_moves": {"N#1–C#2": -0.25, "N#1–Si#3": 0.1, "N#1–Ti#4": 0.57}, "isotopes_in_r²SCAN": [{"change": "¹⁵N in place of ¹⁴N at N#1", "wavenumber_cm⁻¹": 703, "shift_cm⁻¹": -2.8}]}], "light_atoms_in_r²SCAN": [{"atom": "N#1", "neighbours_Å": {"C#2": 1.378, "Si#3": 1.623, "Ti#4": 1.823}, "principal_axes": [{"axis": "0.01 0.01 1.00", "force_constant_eV/Å²": 74.9, "own_wavenumber_cm⁻¹": 1206, "quartiles_cm⁻¹": [1030, 1420, 1420]}, {"axis": "0.86 0.50 -0.02", "force_constant_eV/Å²": 29.1, "own_wavenumber_cm⁻¹": 751, "quartiles_cm⁻¹": [410, 710, 1030]}, {"axis": "-0.50 0.86 0.00", "force_constant_eV/Å²": 4.67, "own_wavenumber_cm⁻¹": 301, "quartiles_cm⁻¹": [210, 210, 350]}]}], "bonds_by_method_Å": {"N#1–C#2": {"r²SCAN": 1.378, "HSE06": 1.375, "PBEsol": 1.377, "RPBE": 1.383}}, "host_crystal": {"primitive_cell_Å": ["3.0779 0.0000 0.0000", "-1.5390 2.6655 0.0000", "0.0000 0.0000 10.0772"], "supercell_matrices": {"96 sites": [[4, 2, 0], [-2, 2, 0], [1, 2, 1]]}}, "run_times": ["r²SCAN relaxation, force constants and local modes, in VASP, in the small cell (97 atoms): 2,057 s on 16 vCPUs (AMD EPYC).", "HSE06 relaxation and displacements, in VASP, in the small cell (97 atoms): 2,143 s on 32 vCPUs (AMD EPYC).", "PBEsol relaxation and displacements, in VASP, in the small cell (97 atoms): 380 s on 16 vCPUs (AMD EPYC).", "RPBE relaxation and displacements, in VASP, in the small cell (97 atoms): 335 s on 16 vCPUs (AMD EPYC).", "r²SCAN single point at another spin, in VASP, in the small cell (97 atoms): 215 s on 16 vCPUs (AMD EPYC)."]}